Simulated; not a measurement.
{"series": "The ideal strength of wurtzite AlN in shear on (0 0 0 1) along [1 -1 0 0], by pressure", "what_changes": "the hydrostatic pressure", "about": "These values are gathered from the members' own records, and the series may have further members that aren't given here. A pair of members is compared in the methods that have both. The methods disagree on it if two put it in opposite orders, each by more than any stated margin, and it's otherwise too close to tell if one is within that margin. Signs are counted likewise. A percentage is null where the mean size is within the margin. Agreement between methods doesn't show that they're right.", "quantities": [{"quantity": "the peak stress, in GPa", "methods_and_checks": [{"for": ["-2 GPa", "4 GPa", "8 GPa"], "about": "The ideal strength is the first peak of the true stress against the engineering strain, along a path that keeps the cell's periodicity and the symmetry that the load leaves. It is an upper bound for a crystal with no defects, and real ones usually fail far below it. Each functional followed its own path in VASP 6.6.1 (a patched build), but any value of HSE06's is an estimate from a single point. Values of this sort haven't been checked against measurements."}, {"for": ["0 GPa"], "about": "The ideal strength is the first peak of the true stress against the engineering strain, along a path that keeps the cell's periodicity and the symmetry that the load leaves. It is an upper bound for a crystal with no defects, and real ones usually fail far below it. Each functional followed its own path in VASP 6.6.1 (a patched build), but any value of HSE06's is an estimate from a single point. On the cases calculated so far, the main method missed its check against published measurements, most of them taken from abstracts or at second hand: a crystal's lowest limit in shear differed from the stress at an indenter's first pop-in by 38% (1.9 GPa) at the median of 22 crystals, and was the higher in 12, and the order was right in 83% of the pairs whose measurements differ by over 30%."}], "members": [{"member": "-2 GPa", "r2SCAN": 22.4, "PBEsol": 19.2, "RPBE": 19.9, "HSE06": 21.9}, {"member": "0 GPa", "r2SCAN": 22.1, "PBEsol": 18.9, "RPBE": 19.6, "HSE06": 21.5}, {"member": "4 GPa", "r2SCAN": 21.5, "PBEsol": 18.2, "RPBE": 19.1, "HSE06": 21.0}, {"member": "8 GPa", "r2SCAN": 20.9, "PBEsol": 17.6, "RPBE": 18.6, "HSE06": 20.3}], "agreement": {"margin": 0.2, "all methods": {"on_each_member's_sign": {"agree": 4, "disagree": 0}, "on_each_pair's_order": {"agree": 6, "disagree": 0}}, "PBEsol against r2SCAN": {"on_each_member's_sign": {"agree": 4, "disagree": 0}, "on_each_pair's_order": {"agree": 6, "disagree": 0}, "mean_difference": -3.25, "mean_absolute_difference_as_percent_of_the_mean_size": 15.0, "mean_absolute_difference_in_changes_between_members_as_percent_of_their_mean_size": 7.8}, "RPBE against r2SCAN": {"on_each_member's_sign": {"agree": 4, "disagree": 0}, "on_each_pair's_order": {"agree": 6, "disagree": 0}, "mean_difference": -2.42, "mean_absolute_difference_as_percent_of_the_mean_size": 11.2, "mean_absolute_difference_in_changes_between_members_as_percent_of_their_mean_size": 13.7}, "HSE06 against r2SCAN": {"on_each_member's_sign": {"agree": 4, "disagree": 0}, "on_each_pair's_order": {"agree": 6, "disagree": 0}, "mean_difference": -0.55, "mean_absolute_difference_as_percent_of_the_mean_size": 2.5, "mean_absolute_difference_in_changes_between_members_as_percent_of_their_mean_size": 7.8}}}, {"quantity": "the strain at the peak, in per cent", "methods_and_checks": [{"for": ["-2 GPa", "4 GPa", "8 GPa"], "about": "The ideal strength is the first peak of the true stress against the engineering strain, along a path that keeps the cell's periodicity and the symmetry that the load leaves. It is an upper bound for a crystal with no defects, and real ones usually fail far below it. Each functional followed its own path in VASP 6.6.1 (a patched build), but any value of HSE06's is an estimate from a single point. Values of this sort haven't been checked against measurements."}, {"for": ["0 GPa"], "about": "The ideal strength is the first peak of the true stress against the engineering strain, along a path that keeps the cell's periodicity and the symmetry that the load leaves. It is an upper bound for a crystal with no defects, and real ones usually fail far below it. Each functional followed its own path in VASP 6.6.1 (a patched build), but any value of HSE06's is an estimate from a single point. On the cases calculated so far, the main method missed its check against published measurements, most of them taken from abstracts or at second hand: a crystal's lowest limit in shear differed from the stress at an indenter's first pop-in by 38% (1.9 GPa) at the median of 22 crystals, and was the higher in 12, and the order was right in 83% of the pairs whose measurements differ by over 30%."}], "members": [{"member": "-2 GPa", "r2SCAN": 29.6, "PBEsol": 28.0, "RPBE": 29.9}, {"member": "0 GPa", "r2SCAN": 28.0, "PBEsol": 28.0, "RPBE": 28.0}, {"member": "4 GPa", "r2SCAN": 28.0, "PBEsol": 28.0, "RPBE": 28.0}, {"member": "8 GPa", "r2SCAN": 28.0, "PBEsol": 26.1, "RPBE": 28.0}], "agreement": {"margin": 2.0, "all methods": {"on_each_member's_sign": {"agree": 4, "disagree": 0}, "on_each_pair's_order": {"agree": 0, "disagree": 0, "too_close_to_tell": 6}}, "PBEsol against r2SCAN": {"on_each_member's_sign": {"agree": 4, "disagree": 0}, "on_each_pair's_order": {"agree": 0, "disagree": 0, "too_close_to_tell": 6}, "mean_difference": -0.875, "mean_absolute_difference_as_percent_of_the_mean_size": 3.1, "mean_absolute_difference_in_changes_between_members_as_percent_of_their_mean_size": null}, "RPBE against r2SCAN": {"on_each_member's_sign": {"agree": 4, "disagree": 0}, "on_each_pair's_order": {"agree": 0, "disagree": 0, "too_close_to_tell": 6}, "mean_difference": 0.075, "mean_absolute_difference_as_percent_of_the_mean_size": 0.3, "mean_absolute_difference_in_changes_between_members_as_percent_of_their_mean_size": null}}}]}